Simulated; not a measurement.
{"property": "ideal tensile strength", "host": "Ru", "host_structure": "hcp", "load": "tension along [0 0 0 1]", "guest": "Te on 1 of 16 Ru sites", "cell": "Ru15Te", "series": ["The ideal strength of hcp Ru in tension along [0 0 0 1], with a guest on 1 of 16 Ru sites", "The ideal strength of hcp Ru in tension along [0 0 0 1], by its share of Te on Ru sites"], "definition": "The crystal is stretched along [0 0 0 1], which is z, with its atoms and the other five stresses relaxed. The x axis is along [2 -1 -1 0]. The guests form an ordered, neutral superlattice, whether or not so much would dissolve. Its planes of guests can set the peak, so a random solution's strength may be quite different. The ideal strength is the first peak of the true stress against the engineering strain, along a path that keeps the cell's periodicity and the symmetry that the load leaves. It is an upper bound for a crystal with no defects, and real ones usually fail far below it.", "method": "r²SCAN, PBEsol and RPBE each relaxed the crystal and followed its own path, in VASP 6.6.1 (a patched build), in a cell of 16 atoms with 486 k-points and Methfessel–Paxton smearing of 0.2 eV. All values are from plane waves to 600 eV and the PAW datasets Ru_sv_GW and Te. Stresses were corrected for the basis's Pulay stress. An optimiser of ours relaxed whatever the load's symmetry leaves free, until what was left should change the stress by about 1% or 0.02 GPa, though a point, even the peak, can be some 6% high where the crystal is about to give way. The highest point was then nudged, within that symmetry, and relaxed again more tightly. A fall of under 2% or 0.12 GPa isn't counted as a peak. The peak is the highest calculated point, so its strain can be off by half a step, and its stress can be about 2% low. The runs had no spin. With no load, the cell was also relaxed from a shake, which found nothing over 0.015 eV lower. The pure host that it's compared with was followed in the same supercell, with only the symmetry of the guest's site, so that it too can give way by a soft phonon that those allow. The pure host's path, on its own usual k-mesh, was tested near its highest stress, and further back if it was unstable there. The test took the phonons by finite displacements (Phonopy), at the 18 wavevectors of a supercell of 36 atoms with 216 k-points, and long waves in every direction from the elastic constants under that stress. It misses instabilities at other wavevectors, and any that has healed by that strain. Wavevectors are in the conventional cell's reciprocal vectors. There is no spin–orbit coupling, zero-point motion or temperature.", "known_errors": "Values of this sort haven't been checked against measurements. In a sample of cases, a finer k-mesh with less smearing moved most peaks by under 1%, but several metals' by up to 7%. Where a curve pauses, the mesh can also decide whether that pause counts as the first peak, and so change the value severalfold. Single points in a second code, our DFT code, on the same structures gave most peak stresses within 2%, and all over 1 GPa within 6%. A metal's first slope is less certain than its peak. In tests of a metal with a guest, the finer mesh moved changes from the pure host of under 20% by up to 2 percentage points, so a smaller change means little.", "doubts": ["Some of these results are doubtful; see the notes after them."], "peak_stress_GPa": {"r2SCAN": 33.4, "PBEsol": 35.8, "RPBE": 29.6}, "agreement": "The methods span 6.2 GPa, or 19% of their mean size.", "strain_at_the_peak_percent": {"r2SCAN": 11.2, "PBEsol": 12.5, "RPBE": 11.2}, "how_the_path_ends": {"r2SCAN, PBEsol and RPBE": "The stress passes through a smooth peak."}, "earlier_instability": "Whether a distortion that the path forbids sets in earlier wasn't tested. In r²SCAN, in the pure host, the path becomes unstable at about 7.2% strain and 34.7 GPa, which is 65% of its highest stress of 53.2 in its own cell, by a soft phonon at q = (0, 0.333, 0). So the guest's cell may not reach its peak either.", "pure_host_peak_stress_on_the_same_k_points_GPa": {"r2SCAN": 45.5, "PBEsol": 47.7, "RPBE": 39.8}, "change_from_the_pure_host_percent": {"r2SCAN": -26.5, "PBEsol": -24.9, "RPBE": -25.7}, "agreement_on_the_change": "The methods agree on the sign. They span 1.6 percentage points, or 6% of their mean size.", "unstrained_crystal": {"space_group": "P-6m2 (187)", "conventional_cell_to_which_the_indices_refer_as_a_mean_over_the_supercell": {"r2SCAN": {"a_ang": 2.725, "c_ang": 4.316, "gamma": 120.0}, "PBEsol": {"a_ang": 2.712, "c_ang": 4.302, "gamma": 120.0}, "RPBE": {"a_ang": 2.756, "c_ang": 4.369, "gamma": 120.0}}, "volume_that_the_guest_adds_good_to_about_1_r2SCAN_ang3": 6.2, "structure_r2SCAN": {"cell_ang": [[5.449, 0.0, 0.0], [-2.725, 4.719, 0.0], [0.0, 0.0, 8.633]], "atoms_ang": ["Ru 1.385 0.773 3.304", "Ru 0.000 1.573 5.396", "Ru 1.385 0.773 7.487", "Ru -1.386 3.919 1.079", "Ru 0.000 3.173 3.304", "Ru -1.391 3.916 5.396", "Ru 0.000 3.173 7.487", "Ru 2.725 1.601 1.079", "Ru 4.064 0.773 3.304", "Ru 2.725 1.606 5.396", "Ru 4.064 0.773 7.487", "Ru 1.386 3.919 1.079", "Ru 2.725 3.146 3.265", "Ru 1.391 3.916 5.396", "Ru 2.725 3.146 7.526", "Te 0.000 1.573 1.079"]}}, "path_r2SCAN": {"columns": ["strain_percent", "stress_GPa", "energy_meV_per_atom", "volume_change_percent", "strain_along_x_percent", "strain_along_y_percent", "the_Ru–Ru_bond_that_stretches_most_ang"], "rows": ["0.0 | -0.01 | 0.0 | 0.0 | 0.0 | 0.0 | 2.726", "1.0 | 4.72 | 2.0 | 0.5 | -0.2 | -0.2 | 2.746", "2.5 | 11.3 | 12.3 | 1.3 | -0.6 | -0.6 | 2.779", "5.0 | 20.8 | 46.5 | 2.8 | -1.0 | -1.0 | 2.838", "7.5 | 28.0 | 98.1 | 4.4 | -1.5 | -1.5 | 2.906", "8.8 | 30.5 | 128.7 | 5.2 | -1.6 | -1.6 | 2.948", "10.0 | 32.6 | 161.7 | 6.1 | -1.8 | -1.8 | 2.99", "11.2 | 33.4 | 193.2 | 6.8 | -2.0 | -2.0 | 3.031", "12.5 | 32.4 | 230.1 | 7.5 | -2.3 | -2.3 | 3.084", "15.0 | 30.3 | 294.1 | 8.9 | -2.7 | -2.7 | 3.183"]}, "path_PBEsol_strain_percent_and_stress_GPa": "0.0 0.01; 1.0 4.87; 2.5 11.6; 5.0 21.5; 7.5 29.3; 10.0 34.3; 11.2 35.5; 12.5 35.8; 13.8 35.0; 15.0 33.9", "path_RPBE_strain_percent_and_stress_GPa": "0.0 0.0; 1.0 4.11; 2.5 9.88; 5.0 18.3; 7.5 24.6; 10.0 28.5; 11.2 29.6; 12.5 29.3; 15.0 27.7", "at_the_highest_stress_r2SCAN": {"space_group": "P-6m2 (187)", "stresses_xx_yy_zz_yz_xz_xy_GPa_tension_positive": [-0.04, -0.04, 33.4, 0.0, 0.0, 0.0], "bonds_in_the_cell_with_their_lengths_unstrained_and_here_ang": ["6 Ru–Te: 2.74 to 3.05", "12 Ru–Ru: 2.73 to 3.03", "6 Ru–Ru: 2.63 to 2.84", "6 Ru–Ru: 2.68 to 2.85", "12 Ru–Ru: 2.62 to 2.68", "6 Ru–Ru: 2.63 to 2.69", "3 Ru–Ru: 2.68 to 2.65", "5 more sets", "3 Ru–Ru: 2.78 to 2.72", "6 Ru–Ru: 2.77 to 2.71", "3 Ru–Ru: 2.77 to 2.69"], "structure": {"cell_ang": [[5.341, 0.0, 0.0], [-2.671, 4.626, 0.0], [0.0, 0.0, 9.595]], "atoms_ang": ["Ru 1.356 0.759 3.813", "Ru 0.000 1.542 5.997", "Ru 1.356 0.759 8.182", "Ru -1.345 3.849 1.199", "Ru 0.000 3.108 3.813", "Ru -1.359 3.841 5.997", "Ru 0.000 3.108 8.182", "Ru 2.671 1.553 1.199", "Ru 3.985 0.759 3.813", "Ru 2.671 1.570 5.997", "Ru 3.985 0.759 8.182", "Ru 1.345 3.849 1.199", "Ru 2.671 3.084 3.599", "Ru 1.359 3.841 5.997", "Ru 2.671 3.084 8.395", "Te 0.000 1.542 1.199"]}}, "notes_on_the_results": {"doubts": ["At the highest stress, r²SCAN has a state with moments of up to 0.59 μB that is 4.7 meV an atom lower. On the same structure its stress is about 32.1 GPa, against 33.4 without spin."]}, "run_times": ["r²SCAN relaxation of the crystal, in VASP, 2 runs (2 atoms): 38 to 491 s each on 16 vCPUs (AMD EPYC).", "r²SCAN relaxations of the crystal with its guest, in VASP (16 atoms): 2,662 s on 32 vCPUs (AMD EPYC).", "r²SCAN relaxations along the path, in VASP, 12 runs (16 atoms): 1,064 to 1,897 s each on 32 vCPUs (AMD EPYC, Intel Xeon).", "r²SCAN relaxations along the path, in VASP (2 atoms): 994 s on 16 vCPUs (AMD EPYC).", "r²SCAN phonons and stiffness of the unstrained crystal, in VASP (36 atoms): 9,406 s on 32 vCPUs (AMD EPYC).", "r²SCAN phonons and stiffness of the strained crystal, in VASP, 4 runs (36 atoms): 5,567 to 13,178 s each on 32 vCPUs (AMD EPYC, Intel Xeon).", "r²SCAN relaxation of the crystal, in VASP (16 atoms): 401 s on 32 vCPUs (Intel Xeon).", "r²SCAN single point at the peak, and a trial of moments, in VASP (16 atoms): 957 s on 32 vCPUs (Intel Xeon).", "PBEsol relaxation of the crystal, in VASP, 2 runs (16 atoms): 425 to 734 s each on 32 vCPUs (AMD EPYC).", "PBEsol relaxations along the path, in VASP, 8 runs (16 atoms): 1,218 to 1,646 s each on 32 vCPUs (AMD EPYC, Intel Xeon).", "RPBE relaxation of the crystal, in VASP, 2 runs (16 atoms): 313 to 405 s each on 32 vCPUs (AMD EPYC, Intel Xeon).", "RPBE relaxations along the path, in VASP, 8 runs (16 atoms): 1,268 to 1,906 s each on 32 vCPUs (AMD EPYC, Intel Xeon)."]}